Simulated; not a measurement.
{"series": "The (21-32) twin boundary in WC type crystals", "what_changes": "the crystal", "about": "These values are gathered from the members' own records, and the series may have further members that aren't given here. A pair of members is compared in the methods that have both. The methods disagree on it if two put it in opposite orders, each by more than any stated margin, and it's otherwise too close to tell if one is within that margin. Signs are counted likewise. A percentage is null where the mean size is within the margin. Agreement between methods doesn't show that they're right.", "quantities": [{"quantity": "the boundary's energy, in J/m²", "methods_and_checks": [{"for": ["MoP", "WC"], "about": "DFT at 0 K in the DFT code, on the lowest form that a search with potentials found, but for any that was set aside. r²SCAN relaxed it, and PBEsol and RPBE are single points, scaled to their own bulk volumes. The boundary has the crystal's own composition. The parted faces keep the boundary's repeat, with no larger reconstruction, and may keep part of the boundary. A larger repeat or a further search may find a weaker cut. Our energies of conducting compounds' boundaries have no lab check, as we found no usable measurement."}, {"for": ["TaN"], "about": "DFT at 0 K in the DFT code, on the lowest form that a search with potentials found, but for any that was set aside. r²SCAN relaxed it, and PBEsol and RPBE are single points, scaled to their own bulk volumes. The boundary has the crystal's own composition. The parted faces keep the boundary's repeat, or a small multiple of it, with no larger reconstruction, and may keep part of the boundary. A larger repeat or a further search may find a weaker cut. Our energies of conducting compounds' boundaries have no lab check, as we found no usable measurement."}], "members": [{"member": "MoP", "note": "On average its cut runs about 2 Å to one side of the boundary's plane, so one face may keep most or all of the boundary.", "r²SCAN": 1.968, "PBEsol": 1.975, "RPBE": 1.773}, {"member": "TaN", "r²SCAN": 3.367, "PBEsol": 3.46, "RPBE": 2.879}, {"member": "WC", "r²SCAN": 3.679, "PBEsol": 3.677, "RPBE": 3.371}], "agreement": {"margin": 0.02, "all methods": {"on_each_member's_sign": {"agree": 3, "disagree": 0}, "on_each_pair's_order": {"agree": 3, "disagree": 0}}, "PBEsol against r²SCAN": {"on_each_member's_sign": {"agree": 3, "disagree": 0}, "on_each_pair's_order": {"agree": 3, "disagree": 0}, "mean_difference": 0.0327, "mean_absolute_difference_as_percent_of_the_mean_size": 1.1, "mean_absolute_difference_in_changes_between_members_as_percent_of_their_mean_size": 5.6}, "RPBE against r²SCAN": {"on_each_member's_sign": {"agree": 3, "disagree": 0}, "on_each_pair's_order": {"agree": 3, "disagree": 0}, "mean_difference": -0.33, "mean_absolute_difference_as_percent_of_the_mean_size": 11.0, "mean_absolute_difference_in_changes_between_members_as_percent_of_their_mean_size": 17.1}}}, {"quantity": "the work of separation, in J/m²", "methods_and_checks": [{"for": ["MoP", "WC"], "about": "DFT at 0 K in the DFT code, on the lowest form that a search with potentials found, but for any that was set aside. r²SCAN relaxed it, and PBEsol and RPBE are single points, scaled to their own bulk volumes. The boundary has the crystal's own composition. The parted faces keep the boundary's repeat, with no larger reconstruction, and may keep part of the boundary. A larger repeat or a further search may find a weaker cut. Our energies of conducting compounds' boundaries have no lab check, as we found no usable measurement."}, {"for": ["TaN"], "about": "DFT at 0 K in the DFT code, on the lowest form that a search with potentials found, but for any that was set aside. r²SCAN relaxed it, and PBEsol and RPBE are single points, scaled to their own bulk volumes. The boundary has the crystal's own composition. The parted faces keep the boundary's repeat, or a small multiple of it, with no larger reconstruction, and may keep part of the boundary. A larger repeat or a further search may find a weaker cut. Our energies of conducting compounds' boundaries have no lab check, as we found no usable measurement."}], "members": [{"member": "MoP", "note": "On average its cut runs about 2 Å to one side of the boundary's plane, so one face may keep most or all of the boundary.", "r²SCAN": 2.66, "PBEsol": 3.05, "RPBE": 2.13}, {"member": "TaN", "r²SCAN": 3.81, "PBEsol": 4.04, "RPBE": 3.08}, {"member": "WC", "r²SCAN": 5.07, "PBEsol": 5.42, "RPBE": 4.3}], "agreement": {"margin": 0.04, "all methods": {"on_each_member's_sign": {"agree": 3, "disagree": 0}, "on_each_pair's_order": {"agree": 3, "disagree": 0}}, "PBEsol against r²SCAN": {"on_each_member's_sign": {"agree": 3, "disagree": 0}, "on_each_pair's_order": {"agree": 3, "disagree": 0}, "mean_difference": 0.323, "mean_absolute_difference_as_percent_of_the_mean_size": 8.4, "mean_absolute_difference_in_changes_between_members_as_percent_of_their_mean_size": 6.6}, "RPBE against r²SCAN": {"on_each_member's_sign": {"agree": 3, "disagree": 0}, "on_each_pair's_order": {"agree": 3, "disagree": 0}, "mean_difference": -0.677, "mean_absolute_difference_as_percent_of_the_mean_size": 17.6, "mean_absolute_difference_in_changes_between_members_as_percent_of_their_mean_size": 10.0}}}, {"quantity": "the excess volume, in Å³/Å²", "methods_and_checks": [{"for": ["MoP", "WC"], "about": "DFT at 0 K in the DFT code, on the lowest form that a search with potentials found, but for any that was set aside. r²SCAN relaxed it, and PBEsol and RPBE are single points, scaled to their own bulk volumes. The boundary has the crystal's own composition. The parted faces keep the boundary's repeat, with no larger reconstruction, and may keep part of the boundary. A larger repeat or a further search may find a weaker cut. Our energies of conducting compounds' boundaries have no lab check, as we found no usable measurement."}, {"for": ["TaN"], "about": "DFT at 0 K in the DFT code, on the lowest form that a search with potentials found, but for any that was set aside. r²SCAN relaxed it, and PBEsol and RPBE are single points, scaled to their own bulk volumes. The boundary has the crystal's own composition. The parted faces keep the boundary's repeat, or a small multiple of it, with no larger reconstruction, and may keep part of the boundary. A larger repeat or a further search may find a weaker cut. Our energies of conducting compounds' boundaries have no lab check, as we found no usable measurement."}], "members": [{"member": "MoP", "note": "On average its cut runs about 2 Å to one side of the boundary's plane, so one face may keep most or all of the boundary.", "r²SCAN": 0.24}, {"member": "TaN", "r²SCAN": 0.63}, {"member": "WC", "r²SCAN": 0.23}]}]}